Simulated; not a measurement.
{"formula": "MnInCr4S8", "space_group": "F-43m", "property": "magnetocrystalline anisotropy and orbital moments", "method": {"name": "r²SCAN with spin–orbit coupling, by second variation with a local stand-in for r²SCAN's exchange–correlation kernel in the spins' response", "program": "dft", "known_error": "We haven't tested its orbital moments against measurements."}, "notes": ["Orbital moments are means over a site's atoms, within atomic spheres, in second variation, and positive where parallel to the atom's spin.", "The finest k-mesh has 125 points, with 149 empty bands and a smearing of 0.1 eV.", "An element's sites are numbered as they come in the structure.", "The remaining notes are on the crystal's structure and ground state.", "Without a U, r²SCAN can turn an insulating sulfide or selenide with moments into a metal, as r²SCAN did GaV₄S₈ in our tests, though most such metals had no gap in HSE06 either.", "r²SCAN can give a metal moments that are too large, or that the real one lacks, and can choose the wrong order."], "values": {"anisotropy_constant_MJ_per_m3": null, "spin_magnetisation_T": 0.34, "orbital_moments_μB": {"spins along a": {"Mn": 0.003, "Cr": -0.02}}}, "structure": {"cell": {"a": 10.21}, "sites": [["Mn", "4a", 0, 0, 0], ["In", "4c", 0.25, 0.25, 0.25], ["Cr", "16e", 0.6283, 0.6283, 0.6283], ["S", "16e", 0.3897, 0.3897, 0.3897], ["S", "16e", 0.8645, 0.8645, 0.8645]], "relaxed_in": "r²SCAN", "starting_structure": "a guess, made by putting other elements into another crystal's structure, and relaxing or resizing it with learned potentials"}, "ground_state": {"method": "r²SCAN", "program": "dft", "energy_above_hull_meV_per_atom": 11, "magnetic_order": "ferrimagnetic"}, "notes_on_the_results": {"notes": ["In the calculated order, spins are parallel out to 3.70 Å, and opposed in all of the Cr–Mn pairs at 4.22 Å. The real crystal's pattern can be another.", "Spin–orbit coupling is added to the collinear state by second variation. In r²SCAN the spin moments within atomic spheres are Mn −4.08, Cr 2.87, S1 −0.07, S2 −0.07 μB.", "The crystal and its order are cubic, so to second order in the coupling no direction is favoured. The fourth-order constant that is left isn't calculated. In a metal it is usually some hundredths of a MJ/m³, but can be much more where an atom has a large orbital moment.", "The remaining notes are on the crystal's structure and ground state.", "The ground state's Fermi level lies about 0.8 eV above a gap of about 0.7 eV, with 1 electron between them for every 14 atoms."]}, "run_times": {"this_property": ["r²SCAN single point with force-theorem magnetic anisotropy (14 atoms, 5×5×5 k-mesh, spin-polarised): 96 s on 4 vCPUs (AMD EPYC)."]}}